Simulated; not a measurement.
{"material": "P-3m1 La₂O₃(0001) on C2/m MgMoO₄(110)", "family": "junctions of semiconductors and insulators", "design": {"substrate": "MgMoO4", "film": "La2O3", "fit": 1}, "method": "One abrupt interface between two stoichiometric slabs in vacuum, at 0 K, with the film strained to the substrate. Indices are on the axes of each space group's standard setting. Each crystal was relaxed beforehand in r²SCAN+rVV10 in VASP. The learned potential PET-MAD ranked its faces and endings, and with D3 chose the arrangement, and but for magnetic metals and some other magnets set the film's thinning and inner displacements and each slab's far face, which DFT holds as they are. r²SCAN+rVV10 in our DFT code (PAW, 480 eV, dipole correction) relaxed up to 6 Å on each side of the interface, and the same atoms of each slab alone, for up to three pairs of endings. The values are those of the pair with the highest work of separation less the cost of its two cuts, which is the potential's less what the bare slabs gain in DFT. Band edges are those of the unstrained bulk crystals in HSE06, plus any spin–orbit shift from r²SCAN in VASP, lined up by the atoms' potentials in each slab's middle, and followed to the interface along any field there.", "check_against_measurements": {"summary": "The valence offsets were compared with published measurements on 103 pairs, whatever face was measured, and the conduction offsets on 40, many of them derived from measured gaps. They were 0.91 and 0.93 eV off (root mean square). Half of the valence offsets were within 0.38 eV, but 19 missed by over 1 eV, and the worst by 3.9 eV. Sorted afterwards, those with a face that is said to be made neutral by a partly filled plane, or with a warning of a field, did no better than predicting no change, and those with a gap of over 6 eV were about 1.2 eV off. The work and the dipole are unchecked. About a fifth of the library was added after this comparison: most of its magnets, ordered alloys and semimetals, every crystal of over 24 atoms, and those with Pr, Nd or a noble gas.", "properties": {"valence offset": {"bar": "missed, with a mean error in a change of 0.92 eV, against a bar of 0.35 and 1.76 for predicting no change", "least_change_taken_as_resolved": "0.95 eV"}, "conduction offset": {"bar": "missed, with a mean error in a change of 0.70 eV, against a bar of 0.35 and 1.42 for predicting no change", "least_change_taken_as_resolved": "0.95 eV"}}}, "warnings": ["Nothing tests how far the two crystals would react in time, or whether this interface could be grown. Other faces, endings or oxygen contents can give very different values."], "substrate": {"formula": "MgMoO4", "space_group": "C2/m", "lattice_lengths_A": [10.24, 9.211, 7.018], "face": "(110)", "cells_in_the_ending": 1, "outer_planes_before_relaxing": "O₂, Mg₂O₄ at 0.6 Å, Mo₂ at 1.0 Å, O₃ at 2.6 Å", "on_the_relaxed_bare_face": "each element's outermost atom lies at a depth of 0.0 Å for O, 0.5 Å for Mg and 0.8 Å for Mo", "hse06_gap_eV": 5.12, "r2scan_rvv10_gap_without_spin_orbit_coupling_eV": 4.03, "spin_orbit_coupling_included": true, "bare_ionisation_energy_eV": 7.97, "bare_electron_affinity_eV": 2.86}, "film": {"formula": "La2O3", "space_group": "P-3m1", "lattice_lengths_A": [3.924, 3.924, 6.077], "face": "(0001)", "cells_in_the_ending": 1, "outer_planes_before_relaxing": "O, La at 0.7 Å, O at 2.1 Å", "on_the_relaxed_bare_face": "each element's outermost atom lies at a depth of 0.0 Å for O and 0.6 Å for La", "note": "The lattice lengths are the unstrained crystal's, and the bare levels the strained film's.", "hse06_gap_eV": 5.27, "r2scan_rvv10_gap_without_spin_orbit_coupling_eV": 4.18, "spin_orbit_coupling_included": true, "bare_ionisation_energy_eV": 6.32, "bare_electron_affinity_eV": 1.05}, "fit": "7 cells of La₂O₃(0001) on 2 of MgMoO₄(110), with [1-100] along [1-10], in 94.3 Å² and 249 atoms; the film is strained by +1.9% and −1.0% in the plane and −0.4% along its normal", "values": {"valence_offset_eV": 1.4, "conduction_offset_eV": 1.56, "work_of_separation_J_per_m2": 0.98, "shortest_distance_across_A": 1.97, "interface_dipole_eV": -0.25, "alignment": "staggered (type II), with the lower conduction edge in MgMoO₄ and the higher valence edge in La₂O₃"}, "standard_errors": {}, "definitions": {"valence_offset_eV": "The film's valence edge less the substrate's.", "conduction_offset_eV": "The film's conduction edge less the substrate's.", "work_of_separation_J_per_m2": "The energy to part the interface into two relaxed slabs, with the film still strained.", "shortest_distance_across_A": "The shortest distance between an atom of the substrate and one of the film.", "interface_dipole_eV": "How far joining raises the film's levels against the substrate's, from where a common vacuum level puts them."}, "search": ["the learned potential PET-MAD, with D3's dispersion, relaxed 32 placings, and has a work of separation of 1.04 J/m² for this one", "MgMoO₄ ends, before relaxing and in one cell of its face, in O₂, Mg₂O₄ at 0.6 Å, Mo₂ at 1.0 Å, O₃ at 2.6 Å", "La₂O₃ ends, before relaxing and in one cell of its face, in O, La at 0.7 Å, O at 2.1 Å"], "other_endings": [], "bonding": "shortest distance across 1.97 Å (O–Mg, the film's atom first); contacts within 1.17 times their covalent radii and 0.7 Å of both atoms' shortest: O–Mg 4.2 per nm² at 1.97–2.07 Å, O–Mo 1.1 per nm² at 2.16 Å, La–O 13.8 per nm² at 2.58–3.11 Å, La–Mo 1.1 per nm² at 3.45 Å", "structure": {"cell_A": [[6.887, 0.0, 0.0], [3.117, 13.686, 0.0], [0.0, 0.0, 50.4]], "symbols": "O O Mg O O Mg O O Mo Mo O O O O Mo Mo O O Mg O O Mg O O O O Mg O O Mg O O Mo Mo O O O O Mo Mo O O Mg O O Mg O O O O Mg O O Mg O O Mo Mo O O O O Mo Mo O O Mg O O Mg O O O O Mg O O Mg O O Mo Mo O O O O Mo Mo O O Mg O O Mg O O O O Mg O O Mg O O Mo Mo O O O O Mo Mo O O Mg O O Mg O O O O Mg O O Mg O O Mo Mo O O O O Mo Mo O O Mg O O Mg O O O La O La O O La O La O O La O La O O La O La O O La O La O O La O La O O La O La O O La O La O O La O La O O La O La O O La O La O O La O La O O La O La O O La O La O O La O La O O La O La O O La O La O O La O La O O La O La O O La O La O O La O La O", "substrate_atoms": 144, "positions_from_the_learned_potential_A": [[5.51, 4.83, 6.91], [7.19, 2.54, 7.17], [5.14, 2.88, 7.37], [5.16, 0.81, 7.14], [1.42, 5.37, 7.35], [0.32, 0.49, 7.54], [3.13, 3.11, 7.34], [2.33, 0.21, 7.4], [5.49, 6.41, 7.69], [1.56, 3.68, 7.84], [5.0, 3.07, 9.34], [5.79, 6.16, 9.4], [0.62, 0.65, 9.5], [1.35, 3.63, 9.58], [4.76, 2.99, 11.06], [0.88, 0.25, 11.17], [4.0, 6.38, 11.41], [3.18, 3.53, 11.52], [6.02, 6.2, 11.44], [4.91, 1.32, 11.54], [8.08, 5.84, 11.53], [1.2, 3.79, 11.61], [5.99, 4.11, 11.87], [0.89, 1.81, 12.07], [6.2, 6.26, 13.54], [1.11, 3.97, 13.74], [5.89, 4.29, 14.0], [5.9, 2.24, 14.11], [2.18, 6.76, 14.14], [1.08, 1.88, 14.15], [3.9, 4.51, 14.2], [3.11, 1.67, 14.23], [4.68, 0.96, 14.47], [2.31, 5.07, 14.61], [5.86, 4.52, 16.0], [4.94, 0.56, 16.14], [1.33, 2.08, 16.17], [1.97, 4.96, 16.31], [5.52, 4.41, 17.7], [1.59, 1.67, 17.84], [3.16, 0.96, 18.08], [3.92, 4.96, 18.11], [5.19, 0.75, 18.16], [5.64, 2.72, 18.17], [0.36, 0.39, 18.2], [1.93, 5.19, 18.31], [6.71, 5.51, 18.57], [1.62, 3.22, 18.77], [5.37, 0.82, 20.24], [1.84, 5.37, 20.45], [6.6, 5.68, 20.79], [6.6, 3.6, 20.92], [1.3, 1.29, 20.99], [1.78, 3.26, 20.86], [4.62, 5.92, 21.0], [3.81, 3.0, 21.07], [5.39, 2.3, 21.26], [3.01, 6.49, 21.34], [6.38, 5.73, 22.97], [5.63, 1.77, 22.93], [1.98, 3.47, 22.97], [2.63, 6.47, 23.04], [6.11, 5.58, 24.68], [2.24, 3.22, 24.66], [3.9, 2.77, 25.01], [4.42, 5.97, 24.98], [5.92, 1.98, 24.9], [6.6, 3.84, 24.88], [1.32, 1.77, 25.27], [2.44, 6.7, 25.07], [9.53, 13.3, 24.99], [2.08, 4.72, 25.63], [7.07, 11.67, 6.91], [8.74, 9.39, 7.17], [6.7, 9.73, 7.37], [6.72, 7.65, 7.14], [2.98, 12.21, 7.35], [1.88, 7.33, 7.54], [4.69, 9.95, 7.34], [3.89, 7.06, 7.4], [7.05, 13.25, 7.69], [3.12, 10.52, 7.84], [6.56, 9.91, 9.34], [7.34, 13.0, 9.4], [2.18, 7.5, 9.5], [2.91, 10.47, 9.58], [6.32, 9.84, 11.06], [2.44, 7.1, 11.17], [5.56, 13.22, 11.41], [4.74, 10.38, 11.52], [7.58, 13.04, 11.44], [6.47, 8.16, 11.54], [9.64, 12.69, 11.53], [2.76, 10.63, 11.61], [7.54, 10.95, 11.87], [2.45, 8.66, 12.07], [7.76, 13.11, 13.54], [2.67, 10.81, 13.74], [7.45, 11.13, 14.0], [7.46, 9.08, 14.11], [3.74, 13.6, 14.14], [2.64, 8.73, 14.15], [5.46, 11.36, 14.2], [4.67, 8.52, 14.23], [6.24, 7.81, 14.47], [3.87, 11.91, 14.61], [7.42, 11.37, 16.0], [6.5, 7.4, 16.14], [2.89, 8.92, 16.17], [3.52, 11.8, 16.31], [7.07, 11.25, 17.7], [3.14, 8.51, 17.84], [4.72, 7.8, 18.08], [5.48, 11.81, 18.11], [6.74, 7.6, 18.16], [7.2, 9.56, 18.17], [1.92, 7.24, 18.2], [3.49, 12.03, 18.31], [8.27, 12.35, 18.57], [3.18, 10.06, 18.77], [6.93, 7.67, 20.24], [3.4, 12.22, 20.45], [8.19, 12.5, 20.56], [8.11, 10.46, 20.66], [2.92, 8.15, 20.81], [3.32, 10.12, 20.76], [6.21, 12.84, 20.64], [5.34, 9.91, 21.1], [6.94, 9.21, 21.18], [4.67, 13.26, 21.28], [8.15, 12.57, 22.52], [7.4, 8.86, 22.82], [3.12, 10.48, 22.75], [4.7, 13.0, 23.01], [8.05, 12.6, 24.24], [3.72, 9.82, 24.25], [5.1, 8.79, 24.0], [3.68, 0.04, 24.73], [7.01, 8.95, 24.82], [7.58, 11.04, 24.97], [2.46, 8.81, 25.08], [4.76, 13.33, 24.97], [7.27, 6.95, 25.19], [4.19, 11.09, 25.38], [6.93, 3.1, 43.49], [5.72, 5.04, 42.87], [4.66, 3.15, 41.34], [6.98, 3.18, 39.85], [5.77, 5.11, 39.19], [6.99, 3.19, 37.42], [5.77, 5.11, 36.77], [4.68, 3.18, 35.29], [6.99, 3.2, 33.8], [5.78, 5.13, 33.15], [7.05, 3.18, 31.43], [5.85, 5.12, 30.74], [5.23, 3.35, 29.18], [7.08, 3.38, 27.71], [5.99, 5.31, 26.94], [3.44, 5.06, 43.49], [2.23, 6.99, 42.87], [1.17, 5.1, 41.34], [3.49, 5.13, 39.85], [2.28, 7.06, 39.19], [3.5, 5.14, 37.42], [2.28, 7.07, 36.77], [1.19, 5.13, 35.29], [3.5, 5.15, 33.8], [2.29, 7.08, 33.15], [3.5, 5.14, 31.29], [2.23, 7.09, 30.73], [7.88, 5.36, 29.33], [3.78, 5.24, 27.67], [2.56, 7.1, 27.11], [3.35, 8.97, 43.49], [9.03, 10.9, 42.87], [7.96, 9.01, 41.34], [3.39, 9.04, 39.85], [9.07, 10.97, 39.19], [3.4, 9.05, 37.42], [9.08, 10.98, 36.77], [7.99, 9.04, 35.29], [3.41, 9.06, 33.8], [9.08, 10.99, 33.15], [3.42, 9.08, 31.36], [9.05, 10.89, 30.64], [7.92, 8.85, 29.42], [3.7, 9.14, 27.65], [9.13, 11.04, 28.02], [6.84, 7.01, 43.49], [5.63, 8.95, 42.87], [4.57, 7.06, 41.34], [6.88, 7.09, 39.85], [5.68, 9.02, 39.19], [6.89, 7.1, 37.42], [5.68, 9.02, 36.77], [4.59, 7.09, 35.29], [6.9, 7.11, 33.8], [5.68, 9.04, 33.15], [6.9, 7.11, 31.49], [5.75, 9.04, 30.73], [4.77, 7.3, 29.03], [7.11, 7.22, 27.78], [6.09, 9.13, 26.71], [3.25, 12.88, 43.49], [5.82, 1.13, 42.87], [7.87, 12.92, 41.34], [3.3, 12.95, 39.85], [5.86, 1.2, 39.19], [3.31, 12.96, 37.42], [5.87, 1.2, 36.77], [7.89, 12.95, 35.29], [3.32, 12.97, 33.8], [5.87, 1.21, 33.15], [3.27, 12.9, 31.29], [5.86, 1.27, 30.7], [7.63, 13.39, 28.98], [3.15, 13.2, 27.73], [5.8, 1.52, 26.83], [6.74, 10.92, 43.49], [5.54, 12.86, 42.87], [4.47, 10.97, 41.34], [6.79, 11.0, 39.85], [5.58, 12.93, 39.19], [6.8, 11.01, 37.42], [5.59, 12.94, 36.77], [4.5, 11.0, 35.29], [6.81, 11.02, 33.8], [5.59, 12.95, 33.15], [6.85, 11.1, 31.37], [5.57, 12.99, 30.69], [4.98, 10.79, 29.08], [6.75, 11.16, 27.61], [5.32, 13.1, 26.89], [3.53, 1.15, 43.49], [2.33, 3.08, 42.87], [1.26, 1.19, 41.34], [3.58, 1.22, 39.85], [2.37, 3.15, 39.19], [3.59, 1.23, 37.42], [2.38, 3.16, 36.77], [1.29, 1.22, 35.29], [3.6, 1.24, 33.8], [2.38, 3.17, 33.15], [3.54, 1.29, 31.35], [2.36, 3.21, 30.65], [1.01, 1.05, 29.22], [3.57, 1.29, 27.51], [2.55, 3.26, 28.1]], "relaxed_positions_A": [[5.51, 4.83, 6.91], [7.19, 2.54, 7.17], [5.14, 2.88, 7.37], [5.16, 0.81, 7.14], [1.42, 5.37, 7.35], [0.32, 0.49, 7.54], [3.13, 3.11, 7.34], [2.33, 0.21, 7.4], [5.49, 6.41, 7.69], [1.56, 3.68, 7.84], [5.0, 3.07, 9.34], [5.79, 6.16, 9.4], [0.62, 0.65, 9.5], [1.35, 3.63, 9.58], [4.76, 2.99, 11.06], [0.88, 0.25, 11.17], [4.0, 6.38, 11.41], [3.18, 3.53, 11.52], [6.02, 6.2, 11.44], [4.91, 1.32, 11.54], [8.08, 5.84, 11.53], [1.2, 3.79, 11.61], [5.99, 4.11, 11.87], [0.89, 1.81, 12.07], [6.2, 6.26, 13.54], [1.11, 3.97, 13.74], [5.89, 4.29, 14.0], [5.9, 2.24, 14.11], [2.18, 6.76, 14.14], [1.08, 1.88, 14.15], [3.9, 4.51, 14.2], [3.11, 1.67, 14.23], [4.68, 0.96, 14.47], [2.31, 5.07, 14.61], [5.86, 4.52, 16.0], [4.94, 0.56, 16.14], [1.33, 2.08, 16.17], [1.97, 4.96, 16.31], [5.52, 4.41, 17.7], [1.59, 1.67, 17.84], [3.16, 0.96, 18.08], [3.92, 4.96, 18.11], [5.19, 0.75, 18.16], [5.64, 2.72, 18.17], [0.36, 0.39, 18.2], [1.93, 5.19, 18.31], [6.71, 5.51, 18.57], [1.62, 3.22, 18.77], [5.37, 0.82, 20.24], [1.84, 5.37, 20.45], [6.61, 5.68, 20.89], [6.59, 3.59, 20.9], [1.3, 1.27, 20.96], [1.77, 3.26, 20.89], [4.62, 5.91, 20.99], [3.8, 3.02, 21.0], [5.37, 2.31, 21.24], [3.02, 6.49, 21.32], [6.42, 5.69, 22.98], [5.56, 1.77, 22.9], [1.96, 3.42, 22.94], [2.61, 6.51, 23.01], [6.12, 5.54, 24.71], [2.18, 3.23, 24.66], [3.86, 2.83, 25.02], [4.42, 5.95, 24.91], [5.77, 1.97, 24.87], [6.6, 3.77, 24.85], [1.37, 1.74, 25.32], [2.43, 6.76, 25.03], [9.59, 13.22, 24.97], [2.02, 4.77, 25.57], [7.07, 11.67, 6.91], [8.74, 9.39, 7.17], [6.7, 9.73, 7.37], [6.72, 7.65, 7.14], [2.98, 12.21, 7.35], [1.88, 7.33, 7.54], [4.69, 9.95, 7.34], [3.89, 7.06, 7.4], [7.05, 13.25, 7.69], [3.12, 10.52, 7.84], [6.56, 9.91, 9.34], [7.34, 13.0, 9.4], [2.18, 7.5, 9.5], [2.91, 10.47, 9.58], [6.32, 9.84, 11.06], [2.44, 7.1, 11.17], [5.56, 13.22, 11.41], [4.74, 10.38, 11.52], [7.58, 13.04, 11.44], [6.47, 8.16, 11.54], [9.64, 12.69, 11.53], [2.76, 10.63, 11.61], [7.54, 10.95, 11.87], [2.45, 8.66, 12.07], [7.76, 13.11, 13.54], [2.67, 10.81, 13.74], [7.45, 11.13, 14.0], [7.46, 9.08, 14.11], [3.74, 13.6, 14.14], [2.64, 8.73, 14.15], [5.46, 11.36, 14.2], [4.67, 8.52, 14.23], [6.24, 7.81, 14.47], [3.87, 11.91, 14.61], [7.42, 11.37, 16.0], [6.5, 7.4, 16.14], [2.89, 8.92, 16.17], [3.52, 11.8, 16.31], [7.07, 11.25, 17.7], [3.14, 8.51, 17.84], [4.72, 7.8, 18.08], [5.48, 11.81, 18.11], [6.74, 7.6, 18.16], [7.2, 9.56, 18.17], [1.92, 7.24, 18.2], [3.49, 12.03, 18.31], [8.27, 12.35, 18.57], [3.18, 10.06, 18.77], [6.93, 7.67, 20.24], [3.4, 12.22, 20.45], [8.2, 12.51, 20.59], [8.09, 10.47, 20.64], [2.93, 8.15, 20.75], [3.3, 10.12, 20.8], [6.22, 12.83, 20.58], [5.33, 9.94, 21.09], [6.93, 9.22, 21.17], [4.69, 13.25, 21.26], [8.11, 12.61, 22.54], [7.39, 8.88, 22.8], [3.05, 10.51, 22.74], [4.78, 12.98, 22.99], [8.06, 12.59, 24.26], [3.71, 9.81, 24.2], [5.04, 8.74, 23.86], [3.75, 0.08, 24.8], [6.88, 8.97, 24.78], [7.51, 11.03, 24.93], [2.47, 8.85, 25.08], [4.82, 13.24, 24.96], [7.24, 6.98, 25.16], [4.3, 11.08, 25.28], [6.94, 3.12, 43.4], [5.73, 5.06, 42.78], [4.67, 3.17, 41.25], [6.99, 3.2, 39.77], [5.78, 5.13, 39.1], [7.0, 3.21, 37.34], [5.79, 5.13, 36.68], [4.69, 3.2, 35.2], [7.0, 3.22, 33.72], [5.79, 5.14, 33.06], [7.06, 3.21, 31.32], [5.86, 5.16, 30.65], [5.16, 3.35, 29.09], [7.07, 3.33, 27.63], [6.0, 5.3, 26.85], [3.45, 5.08, 43.4], [2.24, 7.01, 42.78], [1.18, 5.12, 41.25], [3.5, 5.15, 39.77], [2.29, 7.08, 39.1], [3.51, 5.16, 37.34], [2.3, 7.09, 36.68], [1.2, 5.15, 35.2], [3.51, 5.17, 33.72], [2.3, 7.1, 33.06], [3.51, 5.16, 31.19], [2.27, 7.11, 30.64], [7.93, 5.35, 29.22], [3.75, 5.22, 27.6], [2.55, 7.12, 27.06], [3.36, 8.99, 43.4], [9.04, 10.92, 42.78], [7.98, 9.03, 41.25], [3.41, 9.06, 39.77], [9.08, 10.99, 39.1], [3.41, 9.07, 37.34], [9.09, 11.0, 36.68], [8.0, 9.06, 35.2], [3.42, 9.08, 33.72], [9.09, 11.01, 33.06], [3.42, 9.1, 31.25], [9.08, 10.93, 30.56], [7.93, 8.92, 29.29], [3.65, 9.16, 27.59], [9.11, 11.04, 27.78], [6.85, 7.03, 43.4], [5.64, 8.97, 42.78], [4.58, 7.08, 41.25], [6.9, 7.11, 39.77], [5.69, 9.04, 39.1], [6.9, 7.12, 37.34], [5.69, 9.04, 36.68], [4.6, 7.11, 35.2], [6.91, 7.13, 33.72], [5.7, 9.06, 33.06], [6.93, 7.13, 31.38], [5.76, 9.06, 30.65], [4.8, 7.23, 28.99], [7.09, 7.21, 27.72], [6.01, 9.11, 26.66], [3.27, 12.9, 43.4], [5.83, 1.15, 42.78], [7.88, 12.94, 41.25], [3.31, 12.97, 39.77], [5.87, 1.22, 39.1], [3.32, 12.98, 37.34], [5.88, 1.22, 36.68], [7.9, 12.97, 35.2], [3.33, 12.99, 33.72], [5.88, 1.23, 33.06], [3.28, 12.93, 31.17], [5.87, 1.3, 30.62], [7.66, 13.31, 28.91], [3.12, 13.19, 27.68], [5.76, 1.46, 26.78], [6.76, 10.94, 43.4], [5.55, 12.88, 42.78], [4.49, 10.99, 41.25], [6.8, 11.02, 39.77], [5.59, 12.95, 39.1], [6.81, 11.03, 37.34], [5.6, 12.96, 36.68], [4.51, 11.02, 35.2], [6.82, 11.04, 33.72], [5.6, 12.97, 33.06], [6.86, 11.1, 31.26], [5.58, 12.99, 30.61], [4.88, 10.83, 29.04], [6.74, 11.15, 27.56], [5.33, 13.05, 26.88], [3.55, 1.17, 43.4], [2.34, 3.1, 42.78], [1.28, 1.21, 41.25], [3.59, 1.24, 39.77], [2.38, 3.17, 39.1], [3.6, 1.25, 37.34], [2.39, 3.18, 36.68], [1.3, 1.24, 35.2], [3.61, 1.26, 33.72], [2.39, 3.19, 33.06], [3.55, 1.3, 31.23], [2.37, 3.23, 30.55], [1.02, 1.14, 29.1], [3.53, 1.27, 27.45], [2.54, 3.27, 27.95]], "largest_force_eV_per_A": 0.058}, "run_times": ["structure search with the learned potential PET-MAD and D3 (249 atoms): 709 s on 16 vCPUs (AMD EPYC).", "r²SCAN+rVV10 potentials and edges of a bulk crystal in our DFT code, 2 runs (5 to 24 atoms): 6 to 17 s each on 16 vCPUs (AMD EPYC, Intel Xeon).", "HSE06 band edges of a bulk crystal in our DFT code (24 atoms): 19 s on 60 vCPUs (AMD EPYC).", "HSE06 band edges of a bulk crystal in our DFT code (5 atoms): 7 s on 16 vCPUs (AMD EPYC).", "r²SCAN+rVV10 relaxation of a slab in our DFT code, 3 runs (105 to 249 atoms): 140 to 1,872 s each on 16 vCPUs (AMD EPYC).", "r²SCAN+rVV10 single point of a slab in our DFT code, 3 runs (105 to 249 atoms): 79 to 387 s each on 16 vCPUs (AMD EPYC)."]}